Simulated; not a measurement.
{"formula": "ZrTa(PO4)3", "space_group": "R3c", "property": "elastic stiffness", "method": {"name": "r²SCAN, from the stresses under strains of about 1% with the atoms relaxed, at 0 K", "program": "dft", "known_error": "In our tests of r²SCAN on semiconductors and insulators without moments, the bulk modulus was typically 6% from the measured one (167 crystals), and the shear modulus 4%, mostly too high (57)."}, "notes": ["The constants are the independent ones, in Voigt's notation, with x along a and y in the plane of a and b.", "The first three moduli are a polycrystal's, as Hill's means of Reuss's and Voigt's bounds, and they give the sound speeds and the Debye temperature. The hydrostatic bulk modulus is a single crystal's, in the limit of zero pressure. The minimum conductivity is Cahill's estimate of what vibrations alone would carry in the same solid fully disordered, at high temperature, and isn't the crystal's.", "An elastically stable crystal can still have unstable vibrations.", "The values leave out spin–orbit coupling.", "The remaining notes are on the crystal's structure and ground state.", "In a wide-gap oxide of Ti, V, Nb, Ta, Mo or W, the gap in r²SCAN is typically 0 to 15% below the measured edge of absorption, by our tests.", "With spin–orbit coupling a gap in r²SCAN is usually too narrow, so it needn't be nearer the real one than the gap without."], "caution": "Some of these results are doubtful; see the notes after them.", "structure": {"cell": {"a": 8.803, "c": 22.515}, "sites": [["Zr", "6a", 0, 0, -0.0003], ["Ta", "6a", 0, 0, 0.2171], ["P", "18b", 0.0585, 0.3797, 0.2767], ["O", "18b", 0.0198, 0.1953, 0.5556], ["O", "18b", 0.047, 0.1998, 0.2671], ["O", "18b", 0.1411, 0.458, 0.6201], ["O", "18b", 0.1759, 0.466, 0.3317]], "relaxed_in": "r²SCAN", "starting_structure": "a guess, made by putting other elements into another crystal's structure, and relaxing or resizing it with learned potentials"}, "values": {"bulk_modulus_GPa": 97.4, "shear_modulus_GPa": 41.4, "young_modulus_GPa": 109, "poisson_ratio": 0.31, "elastically_stable": true, "elastic_constants_GPa": {"C11": 216, "C12": 110, "C13": 85.5, "C33": 76.9, "C44": 57.3, "C14": -15.5}, "density_g_per_cm3": 3.67, "hydrostatic_bulk_modulus_GPa": 75.8, "bulk_modulus_bounds_GPa": [75.8, 119], "shear_modulus_bounds_GPa": [34.0, 48.8], "universal_anisotropy_index": 2.8, "bulk_over_shear_modulus": 2.35, "young_moduli_along_x_y_z_GPa": [114, 114, 32.0], "linear_compressibilities_along_x_y_z_per_TPa": [-0.82, -0.82, 14.8], "longitudinal_sound_speed_km_per_s": 6.44, "transverse_sound_speed_km_per_s": 3.36, "mean_sound_speed_km_per_s": 3.76, "debye_temperature_K": 455, "minimum_lattice_thermal_conductivity_W_per_m_K": 1.2}, "ground_state": {"method": "r²SCAN", "program": "dft", "energy_above_hull_meV_per_atom": 0, "magnetic_order": "none"}, "notes_on_the_results": {"notes": ["The crystal is so anisotropic that its polycrystal's moduli are only a rough guide."]}, "run_times": {"this_property": ["r²SCAN relaxation in a fixed cell for the elastic constants, 5 runs (34 atoms, 50 k-points): from 21 s (4 steps) to 68 s (7 steps) on 16 vCPUs (AMD EPYC), summing to 4.0 min."]}}